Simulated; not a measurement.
{"reaction": "CH3CH2SH + cyclo[OSiH2OSiH2OSiH2OSiH2] → CH3CH2SSiH2OSiH2OSiH2OSiH2OH", "site": "cyclo[OSiH2OSiH2OSiH2OSiH2] stands for a siloxane ring of four Si. The surface is silica.", "what": "Exchange, which opens the ring. It breaks H–S and Si–O, and makes H–O and Si–S.", "about": "In area-selective deposition, unwanted growth often starts at a few sites or flaws of the surface that should stay bare. This is one first reaction at such a site, of a precursor, a fragment of one, an inhibitor, a co-reactant or a by-product. The second reactant is a small molecule that stands for one site of a surface, and its other groups only cap the bonds that would go on into the solid. It's free in the gas, so it lacks the solid's stiffness, crowding and neighbouring sites, and a cap that bends round and binds can set a value or a trend. Each molecule is taken as a monomer, though some dimerise, as many of Al's do. The entropies and rates are those of two free molecules, so they don't give a chance of sticking to a surface. The reaction was listed by rule, so the same pair may react faster in another way, and its molecules may never have been made. A complex may be held by a cap, and needn't be the lowest. Formulas show which atoms were joined at the start, and no multiple bonds.", "method": {"program": "PySCF 2.15.1, in Gaussian basis sets with density fitting. Elements beyond Kr have scalar-relativistic core potentials, and lighter ones no relativity.", "search": "The learned potential OrbMol-v2 searched each molecule's shapes, conformers and spins. It sought the path from random guesses with the bonds half made, and by drawing the free molecules together, and followed each saddle down on both sides. Isomers of one complex are taken to interconvert freely.", "structures": "The lowest few forms of each molecule and the lowest path's saddles were relaxed in ωB97X-D3(BJ), in def2-TZVP with def2-SVP on C and H. So were that path's intermediates, and the reactants' complex and the deepest one where the potential binds them by over 34 kJ/mol, in one whole spin. That functional also gave the harmonic vibrations (by finite differences), the dipoles, the Mayer bond orders and the Hirshfeld charges, whose free atoms are spherical, spin-restricted Hartree–Fock ones.", "energies": "Single points on those structures in def2-TZVPD, with no counterpoise correction. ωB97M-V is the main method, and each molecule has the spin that is lowest in it. Open shells are unrestricted, and so is a singlet saddle, pair's complex or molecule with a partly filled d shell, where ωB97X-D3(BJ) finds that lower. Those states were tested for stability only in that functional, from which the others start. The d⁰ molecules of Cr, Ru and Os were tested too, unless a doubt says otherwise, but are taken as open shells only where all four functionals prefer that by 8 kJ/mol or more, since exact exchange favours it. Other singlet molecules are restricted and untested. r²SCAN has no exact exchange, and usually puts barriers too low. Spin–orbit coupling is left out, but for the levels of free O, OH and halogen atoms, which are from separate first-order PBE0 runs in our DFT code.", "thermal_terms": "Ideal gases at 1 bar, of rigid rotors with unscaled harmonic vibrations, each in one conformer. The entropy of modes under about 100 cm⁻¹ is damped by Grimme's formula. All the methods share these terms.", "rates": "Transition-state theory from the free reactants over each saddle, with Eckart's tunnelling. That is in series with their meeting, as hard spheres 5 Å across, and with the products' parting, by detailed balance with such a meeting (or for a single product, with its falling apart at kT/h). They're forward rates, in the limit of high pressure, with any complex in a steady state. An error of 10 kJ/mol changes one eightfold at 300 °C. The shared entropies' error can be tenfold too, and isn't in the spread."}, "known_errors": ["Against measurements on small molecules, ωB97M-V missed three of our five marks. Its reaction enthalpies are off by 7 kJ/mol on average (8%) in 27 cases with no transition metal, which passed, and by 20 (24%) in 14 with one, which missed. Its 16 rates of abstraction are off threefold on average, which passed. Its 12 other rates are off twentyfold, and their changes between like cases by 106%, which missed. The worst are its only two of transition metals: Ti(NMe2)4 with NH3 is ten million times too slow, for no known reason, and Fe(CO)4 with H2, which changes spin, 20,000 times too fast. Its 20 activation energies are off by 7 kJ/mol (42%), which missed. In that order CCSD(T), which lacks that Ti case, is off by 6%, 16%, elevenfold, eightfold and 21%. Four more cases have no calculated rate. Nearly all the rates are of silanes and germanes, and none is of Mo, W, Ru, Rh or Ir, nor of an exchange between centres, a silylation, an addition to an oxo or a transfer of O.", "In 47 random cases with a rate, most of them small, a separate search from other random starts gave one over ten times higher in 1 (2%), by 300,000 times, and over ten times lower in 2.", "DFT refines only the potential's lowest saddle for a stage, unless that fails. ", "No site's model was checked against a measurement on a surface. So a small difference between two sites may be chance."], "molecules": {"CH3CH2SH": {"spin": "singlet", "reacting_bonds": ["H–S 1.34 Å, order 0.97"], "dipole_D": 1.69, "symmetry_number": 1}, "cyclo[OSiH2OSiH2OSiH2OSiH2]": {"spin": "singlet", "reacting_bonds": ["Si–O 1.63 Å, order 1.12"], "charges_e": ["Si +0.50"], "dipole_D": 0.0, "symmetry_number": 4}, "CH3CH2SSiH2OSiH2OSiH2OSiH2OH": {"spin": "singlet", "reacting_bonds": ["H–O 0.97 Å, order 0.89", "Si–S 2.12 Å, order 1.12"], "charges_e": ["Si +0.39"], "dipole_D": 2.02, "symmetry_number": 1}}, "the_parted_bond_in_the_product": "H–S 2.39 Å, order 0.10", "reaction_enthalpy_at_298_K_kJ_mol": {"ωB97M-V": 39.5, "PW6B95-D3(BJ)": 36.5, "PBE0-D3(BJ)": 25.8, "r²SCAN-D4": 34.4, "range": "13.7 kJ/mol, 40% of their mean size", "signs": "agree"}, "of_which_zero_point_kJ_mol": 8.3, "reaction_entropy_at_298_K_J_mol_K": -162.7, "ωB97M-V_reaction_free_energy_at_1_bar_kJ_mol": {"100 °C": 101.2, "200 °C": 118.7, "300 °C": 136.1, "400 °C": 153.4}, "paths": [{"whole_spin": "singlet", "tries": 160, "path": "The lowest found. A lower one may exist.", "stages": [{"saddle_between": "the reactants' complex and the product, by descents on the potential, whose saddle is like this one", "imaginary_mode_cm-1": "524i", "enthalpy_over_the_free_reactants_at_298_K_kJ_mol": {"ωB97M-V": 127.5, "PW6B95-D3(BJ)": 121.1, "PBE0-D3(BJ)": 109.3, "r²SCAN-D4": 114.6, "range": "18.2 kJ/mol, 15% of their mean size", "signs": "agree"}, "of_which_zero_point_kJ_mol": 0.9, "entropy_at_298_K_J_mol_K": -193.2, "parting": ["H–S 1.79 Å, order 0.42", "Si–O 1.80 Å, order 0.73"], "forming": ["H–O 1.10 Å, order 0.56", "Si–S 2.42 Å, order 0.72"], "charge_on_the_first_reactants_atoms_e": 0.01, "structure_Å": "C 0.00 0.00 0.00; H -0.78 0.00 -0.78; H 0.91 0.43 -0.45; H -0.33 0.67 0.81; C 0.25 -1.41 0.52; H 0.61 -2.06 -0.29; H -0.68 -1.85 0.90; S 1.45 -1.51 1.88; H 2.09 0.16 1.90; O 4.81 -0.12 0.00; Si 5.40 0.05 -1.50; H 5.09 -1.14 -2.33; H 6.86 0.29 -1.43; O 4.72 1.37 -2.21; Si 3.29 2.13 -2.09; H 3.37 3.42 -2.80; H 2.20 1.27 -2.62; O 2.93 2.44 -0.51; Si 3.35 2.20 1.03; H 4.78 2.43 1.27; H 2.48 3.02 1.90; O 2.99 0.61 1.48; Si 3.51 -0.94 0.73; H 2.85 -1.42 -0.52; H 4.25 -1.83 1.64"}]}], "rates": {"°C": [100, 200, 300, 400], "log10_rate_constant_cm3_per_molecule_and_s": {"ωB97M-V": [-34.3, -30.4, -27.8, -26.0], "PW6B95-D3(BJ)": [-33.4, -29.7, -27.2, -25.5], "PBE0-D3(BJ)": [-31.8, -28.4, -26.1, -24.5], "r²SCAN-D4": [-32.5, -29.0, -26.6, -25.0], "range": [2.5, 2.0, 1.7, 1.5]}, "ωB97M-V_log10_chance_per_collision": [-24.8, -21.0, -18.4, -16.6], "ωB97M-V_limited_at_300_°C_by": "a saddle", "ωB97M-V_tunnelling_factor_at_the_highest_saddle": [1.2, 1.1, 1.1, 1.1]}, "run_times": ["search over shapes, conformers and spins, with the learned potential OrbMol-v2, 2 runs (9 to 16 atoms): 21 to 26 s each on 4 vCPUs (AMD EPYC, Intel Xeon).", "ωB97X-D3(BJ) relaxations and vibrations, and single points in four functionals, in PySCF (9 atoms): 141 s on 4 vCPUs (AMD EPYC).", "ωB97X-D3(BJ) relaxations and vibrations, and single points in four functionals, in PySCF, 2 runs (16 to 25 atoms): 630 to 3,247 s each on 16 vCPUs (AMD EPYC).", "search over shapes, conformers and spins, with the learned potential OrbMol-v2 (25 atoms): 188 s on 16 vCPUs (AMD EPYC).", "search for a reaction's path, with the learned potential OrbMol-v2, 2 runs (25 atoms): 710 to 906 s each on 16 vCPUs (AMD EPYC).", "ωB97X-D3(BJ) saddle search and vibrations, and single points in four functionals, in PySCF (25 atoms): 2,611 s on 16 vCPUs (AMD EPYC)."]}